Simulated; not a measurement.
{"material": "Pm-3m CsPbCl₃(100) on Fd-3m Co₃O₄(100)", "family": "junctions of semiconductors and insulators", "design": {"substrate": "Co3O4", "film": "CsPbCl3", "fit": 1}, "method": "One abrupt interface between two stoichiometric slabs in vacuum, at 0 K, with the film strained to the substrate. Indices are on the axes of each space group's standard setting. Each crystal was relaxed beforehand in r²SCAN+rVV10 in VASP. The learned potential PET-MAD ranked its faces and endings, and with D3 chose the arrangement, and but for magnetic metals and some other magnets set the film's thinning and inner displacements and each slab's far face, which DFT holds as they are. r²SCAN+rVV10 in our DFT code (PAW, 480 eV, dipole correction) relaxed up to 6 Å on each side of the interface, and the same atoms of each slab alone, for up to three pairs of endings. The values are those of the pair with the highest work of separation less the cost of its two cuts, which is the potential's less what the bare slabs gain in DFT. Band edges are those of the unstrained bulk crystals in HSE06, plus any spin–orbit shift, lined up by the atoms' potentials in each slab's middle, and followed to the interface along any field there. The spin–orbit shifts of CsPbCl₃ are HSE06's own, on that build. They're how far the whole zone's edges move, against the mean potential, when the coupling is turned on.", "check_against_measurements": {"summary": "The valence offsets were compared with published measurements on 103 pairs, whatever face was measured, and the conduction offsets on 40, many of them derived from measured gaps. They were 0.91 and 0.93 eV off (root mean square). Half of the valence offsets were within 0.38 eV, but 19 missed by over 1 eV, and the worst by 3.9 eV. Sorted afterwards, those with a face that is said to be made neutral by a partly filled plane, or with a warning of a field, did no better than predicting no change, and those with a gap of over 6 eV were about 1.2 eV off. The work and the dipole are unchecked. About a fifth of the library was added after this comparison: most of its magnets, ordered alloys and semimetals, every crystal of over 24 atoms, and those with Pr, Nd or a noble gas.", "properties": {"valence offset": {"bar": "missed, with a mean error in a change of 0.92 eV, against a bar of 0.35 and 1.76 for predicting no change", "least_change_taken_as_resolved": "0.95 eV"}, "conduction offset": {"bar": "missed, with a mean error in a change of 0.70 eV, against a bar of 0.35 and 1.42 for predicting no change", "least_change_taken_as_resolved": "0.95 eV"}}}, "known_limit": "Our DFT code often warns that a k-mesh, which is shifted off Γ, lacks the crystal's symmetry. For 107 bulk crystals with that warning, the HSE06 gaps were within 0.1 eV of VASP's. Its effect on the slabs is untested.", "warnings": ["HSE06 can miss a magnet's gap by over 1 eV. It makes those of iron(III)'s and chromium(III)'s oxides too wide, and those of manganese(II)'s compounds too narrow.", "Nothing tests how far the two crystals would react in time, or whether this interface could be grown. Other faces, endings or oxygen contents can give very different values."], "caution": "Some of these results are doubtful; see the notes after them.", "substrate": {"formula": "Co3O4", "space_group": "Fd-3m", "lattice_lengths_A": [8.024, 8.024, 8.024], "face": "(100)", "cells_in_the_ending": 1, "outer_planes_before_relaxing": "CoO₂, Co at 1.1 Å, Co₂O₄ at 2.1 Å (the cut goes through a plane of Co₂O₄, and leaves it partly filled, with CoO₂)", "on_the_relaxed_bare_face": "each element's outermost atom lies at a depth of 0.0 Å for O and 0.3 Å for Co", "space_group_note": "The group is that without the spins. The cell was relaxed in a magnetic order of lower symmetry.", "hse06_gap_eV": 3.2, "r2scan_rvv10_gap_without_spin_orbit_coupling_eV": 1.04, "spin_orbit_coupling_included": false, "bare_ionisation_energy_eV": 7.34, "bare_electron_affinity_eV": 4.14}, "film": {"formula": "CsPbCl3", "space_group": "Pm-3m", "lattice_lengths_A": [5.625, 5.625, 5.625], "face": "(100)", "cells_in_the_ending": 1, "outer_planes_before_relaxing": "PbCl₂, CsCl at 2.8 Å", "on_the_relaxed_bare_face": "each element's outermost atom lies at a depth of 0.0 Å for Pb, 0.4 Å for Cl and 2.6 Å for Cs", "note": "The lattice lengths are the unstrained crystal's, and the bare levels the strained film's.", "hse06_gap_eV": 1.34, "r2scan_rvv10_gap_without_spin_orbit_coupling_eV": 2.31, "spin_orbit_coupling_included": true, "bare_ionisation_energy_eV": 4.92, "bare_electron_affinity_eV": 3.58}, "fit": "1 cell of CsPbCl₃(100) on 1 of Co₃O₄(100), with [001] along [011], in 32.2 Å² and 97 atoms; the film is strained by +0.9% and +0.9% in the plane and −0.1% along its normal", "values": {"valence_offset_eV": null, "conduction_offset_eV": null, "work_of_separation_J_per_m2": null, "shortest_distance_across_A": null, "interface_dipole_eV": null, "alignment": null}, "standard_errors": {}, "definitions": {"valence_offset_eV": "The film's valence edge less the substrate's.", "conduction_offset_eV": "The film's conduction edge less the substrate's.", "work_of_separation_J_per_m2": "The energy to part the interface into two relaxed slabs, with the film still strained.", "shortest_distance_across_A": "The shortest distance between an atom of the substrate and one of the film.", "interface_dipole_eV": "How far joining raises the film's levels against the substrate's, from where a common vacuum level puts them."}, "search": ["Co₃O₄ ends, before relaxing and in one cell of its face, in CoO₂, Co at 1.1 Å, Co₂O₄ at 2.1 Å (the cut goes through a plane of Co₂O₄, and leaves it partly filled, with CoO₂)", "CsPbCl₃ ends, before relaxing and in one cell of its face, in PbCl₂, CsCl at 2.8 Å", "the potential has no spin, and was given Ni in place of Co", "in the search, magnetic Co₃O₄ kept its bulk's structure throughout"], "other_endings": null, "bonding": null, "magnetism": ["bulk Co₃O₄ is antiferromagnetic, with 2.5 µB on Co, which came lowest from 2 collinear starts in VASP's r²SCAN before it was relaxed, by 16 meV for each magnetic atom; longer and non-collinear orders weren't tried, and the real crystal's may differ", "in our DFT code's spheres, which differ from VASP's, its magnetic atoms nearest the interface have 2.4 µB on Co, against 2.3 µB on Co at the bare face; inside the slab they have 2.3 µB on Co", "Co₃O₄'s cells are counted as magnetic ones, and its slab's moments needn't cancel", "with spins started as in the bulk, the joined cell has −3.0 µB, and its parts −3.0"], "moments_of_the_structures_atoms_bohr_magnetons": [-0.51, 0.7, 0.01, -2.51, 0.11, -0.02, -0.04, -0.02, -0.09, -0.07, 2.3, -0.06, -0.06, -0.0, -0.0, 0.04, 0.04, -2.34, 0.05, 0.05, -0.0, -0.0, -0.05, -0.05, 2.33, -0.05, -0.05, -0.0, -0.0, 0.05, 0.05, -2.33, 0.05, 0.05, -0.0, -0.0, -0.05, -0.05, 2.33, -0.05, -0.05, 0.0, -0.0, 0.05, 0.05, -2.33, 0.05, 0.05, -0.0, -0.0, -0.05, -0.05, 2.33, -0.05, -0.05, -0.0, -0.0, 0.05, 0.05, -2.33, 0.05, 0.04, -0.01, -0.0, -0.06, -0.06, 2.31, -0.09, -0.1, -0.03, -0.05, 0.01, 0.11, -2.42, 0.05, 0.59, -0.39, -0.0, -0.0, -0.0, -0.0, -0.0, 0.0, -0.0, -0.0, -0.0, -0.0, 0.0, -0.0, -0.0, -0.0, -0.0, -0.0, -0.0, -0.0, -0.02, -0.02], "structure": {"cell_A": [[5.674, 0.0, 0.0], [0.0, 5.674, 0.0], [0.0, 0.0, 57.6]], "symbols": "O Co O Co O O Co Co O O Co O O Co Co O O Co O O Co Co O O Co O O Co Co O O Co O O Co Co O O Co O O Co Co O O Co O O Co Co O O Co O O Co Co O O Co O O Co Co O O Co O O Co Co O O Co O Co O Cs Cl Pb Cl Cl Cs Cl Pb Cl Cl Cs Cl Pb Cl Cl Cs Cl Pb Cl Cl", "substrate_atoms": 77, "positions_from_the_learned_potential_A": [[4.11, 5.67, 7.03], [2.84, 1.42, 7.14], [1.56, 2.84, 7.24], [-0.0, 5.67, 8.14], [2.84, 4.11, 9.04], [2.84, 1.56, 9.04], [1.42, 2.84, 9.14], [4.26, 2.84, 9.14], [-0.0, 1.56, 9.25], [-0.0, 4.11, 9.25], [2.84, 5.67, 10.15], [4.4, 2.84, 11.05], [1.27, 2.84, 11.05], [0.0, 4.26, 11.15], [5.67, 1.42, 11.15], [1.27, 5.67, 11.25], [4.4, 5.67, 11.25], [2.84, 2.84, 12.15], [0.0, 1.27, 13.05], [0.0, 4.4, 13.05], [4.26, 5.67, 13.15], [1.42, -0.0, 13.15], [2.84, 4.4, 13.26], [2.84, 1.27, 13.26], [0.0, 2.84, 14.16], [1.56, -0.0, 15.06], [4.11, -0.0, 15.06], [2.84, 1.42, 15.16], [2.84, 4.26, 15.16], [4.11, 2.84, 15.26], [1.56, 2.84, 15.26], [5.67, -0.0, 16.16], [2.84, 4.11, 17.06], [2.84, 1.56, 17.06], [1.42, 2.84, 17.17], [4.26, 2.84, 17.17], [0.0, 1.56, 17.27], [0.0, 4.11, 17.27], [2.84, -0.0, 18.17], [4.4, 2.84, 19.07], [1.27, 2.84, 19.07], [-0.0, 4.26, 19.17], [-0.0, 1.42, 19.17], [1.27, -0.0, 19.28], [4.4, -0.0, 19.28], [2.84, 2.84, 20.18], [0.0, 1.27, 21.08], [0.0, 4.4, 21.08], [4.26, 5.67, 21.18], [1.42, -0.0, 21.18], [2.84, 4.4, 21.28], [2.84, 1.27, 21.28], [0.0, 2.84, 22.18], [1.56, -0.0, 23.08], [4.11, 5.67, 23.08], [2.84, 1.42, 23.18], [2.84, 4.26, 23.18], [4.11, 2.84, 23.29], [1.56, 2.84, 23.29], [0.0, 0.0, 24.19], [2.84, 4.11, 25.09], [2.84, 1.56, 25.09], [1.42, 2.84, 25.19], [4.26, 2.84, 25.19], [0.0, 1.56, 25.29], [0.0, 4.11, 25.29], [2.84, 5.67, 26.19], [4.4, 2.84, 27.09], [1.27, 2.84, 27.09], [0.0, 4.26, 27.2], [-0.0, 1.42, 27.2], [1.27, 5.67, 27.3], [4.4, 5.67, 27.3], [2.84, 2.84, 28.2], [0.0, 4.4, 29.1], [1.42, 5.67, 29.2], [2.84, 1.27, 29.31], [1.56, 2.74, 50.01], [4.35, 5.55, 50.57], [4.38, 5.58, 47.81], [4.38, 2.74, 47.68], [1.55, 5.56, 47.68], [1.55, 2.73, 44.89], [4.39, 5.57, 44.89], [4.39, 5.57, 42.08], [4.39, 2.73, 42.08], [1.55, 5.57, 42.08], [1.55, 2.73, 39.27], [4.39, 5.57, 39.27], [4.39, 5.57, 36.46], [4.39, 2.73, 36.46], [1.55, 5.57, 36.46], [1.63, 2.69, 33.71], [4.3, 5.61, 33.73], [4.32, 0.1, 30.72], [4.48, 2.79, 31.56], [1.52, 5.45, 31.37]], "relaxed_positions_A": [[4.11, 5.67, 7.03], [2.84, 1.42, 7.14], [1.56, 2.84, 7.24], [0.0, 5.67, 8.14], [2.84, 4.11, 9.04], [2.84, 1.56, 9.04], [1.42, 2.84, 9.14], [4.26, 2.84, 9.14], [0.0, 1.56, 9.25], [0.0, 4.11, 9.25], [2.84, 5.67, 10.15], [4.4, 2.84, 11.05], [1.27, 2.84, 11.05], [0.0, 4.26, 11.15], [5.67, 1.42, 11.15], [1.27, 5.67, 11.25], [4.4, 5.67, 11.25], [2.84, 2.84, 12.15], [0.0, 1.27, 13.05], [0.0, 4.4, 13.05], [4.26, 5.67, 13.15], [1.42, 0.0, 13.15], [2.84, 4.4, 13.26], [2.84, 1.27, 13.26], [0.0, 2.84, 14.16], [1.56, 0.0, 15.06], [4.11, 0.0, 15.06], [2.84, 1.42, 15.16], [2.84, 4.26, 15.16], [4.11, 2.84, 15.26], [1.56, 2.84, 15.26], [5.67, 0.0, 16.16], [2.84, 4.11, 17.06], [2.84, 1.56, 17.06], [1.42, 2.84, 17.17], [4.26, 2.84, 17.17], [0.0, 1.56, 17.27], [0.0, 4.11, 17.27], [2.84, 0.0, 18.17], [4.4, 2.84, 19.07], [1.27, 2.84, 19.07], [0.0, 4.26, 19.17], [0.0, 1.42, 19.17], [1.27, 0.0, 19.28], [4.4, 0.0, 19.28], [2.84, 2.84, 20.18], [0.0, 1.27, 21.08], [0.0, 4.4, 21.08], [4.26, 5.67, 21.18], [1.42, 0.0, 21.18], [2.84, 4.4, 21.28], [2.84, 1.27, 21.28], [0.0, 2.84, 22.18], [1.56, 0.0, 23.08], [4.11, 5.67, 23.08], [2.84, 1.42, 23.18], [2.84, 4.26, 23.18], [4.11, 2.84, 23.29], [1.56, 2.84, 23.29], [-0.0, -0.02, 24.19], [2.84, 4.1, 25.08], [2.84, 1.56, 25.08], [1.42, 2.83, 25.18], [4.25, 2.83, 25.19], [0.0, 1.58, 25.26], [-0.01, 4.09, 25.28], [2.91, 5.66, 26.22], [4.39, 2.82, 27.12], [1.3, 2.84, 27.07], [0.01, 4.26, 27.22], [0.01, 1.37, 27.14], [1.28, 5.67, 27.25], [4.47, 5.67, 27.26], [2.83, 2.7, 28.2], [0.25, 4.34, 29.02], [1.45, 5.61, 29.12], [2.59, 1.27, 29.12], [1.51, 2.68, 49.89], [4.3, 5.49, 50.45], [4.33, 5.51, 47.69], [4.33, 2.67, 47.56], [1.5, 5.5, 47.56], [1.5, 2.67, 44.77], [4.34, 5.5, 44.77], [4.34, 5.5, 41.96], [4.34, 2.67, 41.96], [1.5, 5.5, 41.96], [1.5, 2.67, 39.15], [4.34, 5.5, 39.15], [4.34, 5.5, 36.34], [4.34, 2.67, 36.34], [1.5, 5.5, 36.34], [1.53, 2.63, 33.68], [4.3, 5.53, 33.53], [4.36, -0.26, 30.73], [4.29, 2.71, 31.25], [1.46, 5.47, 31.35]], "largest_force_eV_per_A": 0.078}, "notes_on_the_results": {"warnings": ["Alone, the slab of Co₃O₄ has states deep in its gap, as a face that isn't fully reconstructed does. Its bare levels, the dipole and the work may therefore be far from a real surface's, and so may the line-up where the crystals hardly bond.", "The slab of CsPbCl₃ carries a field. The values are less sure for that.", "The comparison with measurements had no search of the whole zone, and took every spin–orbit shift from r²SCAN, so it doesn't test how the edges of CsPbCl₃ are found here."], "why_null": "Values of valence_offset_eV, conduction_offset_eV, work_of_separation_J_per_m2, shortest_distance_across_A, interface_dipole_eV, alignment, other_endings and bonding that aren't known to be sound are left out."}, "run_times": ["structure search with the learned potential PET-MAD and D3 (97 atoms): 202 s on 16 vCPUs (Intel Xeon).", "r²SCAN+rVV10 potentials and edges of a bulk crystal in our DFT code, 2 runs (5 to 14 atoms): 5 to 15 s each on 16 vCPUs (AMD EPYC).", "HSE06 band edges of a bulk crystal in our DFT code, 2 runs (5 to 14 atoms): 9 to 31 s each on 16 vCPUs (AMD EPYC).", "r²SCAN+rVV10 relaxation of a slab in our DFT code, 8 runs (20 to 97 atoms): 56 to 4,627 s each on 16 vCPUs (AMD EPYC, Intel Xeon).", "r²SCAN+rVV10 single point of a slab in our DFT code, 5 runs (20 to 97 atoms): 14 to 683 s each on 16 vCPUs (AMD EPYC, Intel Xeon).", "HSE06 band edges of Co₃O₄, at listed points and over the zone, in our DFT code (14 atoms): 63 s on 16 vCPUs (AMD EPYC).", "HSE06 band edges of CsPbCl₃, at listed points and over the zone, in our DFT code (5 atoms): 10 s on 16 vCPUs (AMD EPYC).", "HSE06 band edges of CsPbCl₃ over the zone, without and with spin–orbit coupling, each started from r²SCAN, in our DFT code (5 atoms): 109 s on 16 vCPUs (Intel Xeon)."]}